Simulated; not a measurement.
{"title": "A radical breaks one of a surface atom's bonds (the etchant: Cl; the surface: Ge(111), with one Cl on each top Ge atom; the site: 1; the bond: to *Ge (a back bond); the atom's end groups: Cl₃; the atom's bonds to the solid: 1; the atom that the radical attacks: the reacting one; the earlier steps: 2 × Cl₂)", "sort": "a radical breaks one of a surface atom's bonds", "series": [{"series": "A radical breaks one of a surface atom's bonds (the surface: Ge(111), with one Cl on each top Ge atom; the site: 1; the bond: to *Ge (a back bond); the atom's end groups: Cl₃; the atom's bonds to the solid: 1; the atom that the radical attacks: the reacting one; the earlier steps: 2 × Cl₂)", "what_changes": "the etchant", "here": "Cl"}, {"series": "A radical breaks one of a surface atom's bonds (the etchant: Cl; the atom's end groups: Cl₃; the atom's bonds to the solid: 1; the atom that the radical attacks: the reacting one; the earlier steps: 2 × Cl₂; the kind of bond: one to the solid)", "what_changes": "the surface and its site", "here": "Ge(111), with one Cl on each top Ge atom; site 1; (*Ge)GeCl₃; bond to *Ge (a back bond)"}, {"series": "A radical breaks one of a surface atom's bonds (the etchant: Cl; the surface: Ge(111), with one Cl on each top Ge atom; the site: 1; the atom's end groups at first: Cl; the atom that the radical attacks: the reacting one; the kind of bond: one to the solid; the earlier steps' gas: Cl₂)", "what_changes": "the number of earlier steps on that atom", "here": "2, (*Ge)GeCl₃, bond to *Ge (a back bond)"}, {"series": "A radical breaks one of a surface atom's bonds (the etchant: X; the surface: Ge(111), with one X on each top Ge atom; the site: 1; the bond: to *Ge (a back bond); the atom's end groups: X₃; the atom's bonds to the solid: 1; the atom that the radical attacks: the reacting one; the earlier steps: 2 × X₂)", "what_changes": "the halogen X", "here": "Cl"}], "method": "The structures were to be converged with r²SCAN+rVV10 on a slab, in the DFT code, after any search for them with a learned potential.", "no_result": "The step wasn't searched, since the product of the earlier step (*Ge)₃GeCl + Cl₂(g) → (*Ge)₂GeCl₂ + *GeCl rearranged as it relaxed. ", "run_times": ["search for the lowest product with the learned potential PET-MAD and D3(BJ), 2 runs (74 atoms): 230 to 250 s each on 16 vCPUs (AMD EPYC).", "r²SCAN+rVV10 relaxation, with the learned potential PET-MAD choosing the steps, 3 runs (72 to 74 atoms): 84 to 90 s each on 16 vCPUs (AMD EPYC, Intel Xeon).", "r²SCAN+rVV10 single point, with a search for lower electronic states, 3 runs (72 to 74 atoms): 91 to 204 s each on 16 vCPUs (AMD EPYC, Intel Xeon).", "r²SCAN+rVV10 relaxation of a molecule in the DFT code, with the learned potential PET-MAD choosing the steps (2 atoms): 10 s on 8 vCPUs (AMD EPYC).", "r²SCAN+rVV10 single point of a molecule in the DFT code, with a search for lower electronic states (2 atoms): 13 s on 8 vCPUs (AMD EPYC)."]}